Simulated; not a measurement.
{"formula": "PbRuF7", "space_group": "P-1", "property": "orbital make-up of the electronic states", "method": {"name": "r²SCAN+rVV10, with Löwdin's projections of the states", "program": "our DFT code", "known_error": "In our tests on 61 crystals, our DFT code and VASP agreed within 0.05 eV on a centre and 1 point on a share nine times in ten, but another choice of orbitals often changes a share by 10 to 60% of itself, and typically moves a centre by 0.1 eV, or by 0.3 for an early metal's d and 0.7 for a metal's p."}, "notes": ["Our DFT code projects the states on free atoms' orbitals, made orthogonal by Löwdin's method, and our own script averages over energy, so counts and shares are approximate.", "A shell's centre is the mean energy of the middle 80% of its filled states, over all its element's atoms, and its marks are the means around their 10% and 90% points. Its count includes its share of the bonds, so a formally empty shell has one too.", "What a shell has below the lowest energy that is counted, as in the 2s bands of N, O and F, is left out, so its count can be short.", "Energies are from the valence-band top, and states are counted down to −12 eV, or −17 for Pb 6s. A shell may have gaps between its marks, so its centre is a mean and needn't be a level. Weight in a distant band can pull a mark far out, and the centre too.", "The shares of the highest filled and the lowest empty state are means over any states that are degenerate with them. Those within 0.3 eV can differ, since a flatter band nearby can outweigh that state.", "The rest of the states lies in shells that aren't named, such as most elements' outer s, or in no orbital, as between the atoms. Most metals' empty p shells aren't projected on, so their neighbours' counts and shares take in part of that weight.", "These states are calculated without spin–orbit coupling, which would split Pb 6p.", "The remaining notes are on the crystal's structure and ground state.", "Without a U, the gap in r²SCAN+rVV10 of a compound with moments on an open d shell can be several times too narrow.", "The magnetic orders were compared without spin–orbit coupling, which is strong on Ru, and can change which is lowest.", "r²SCAN+rVV10 can choose the wrong magnetic order, or give one to a crystal that really has none."], "values": {"filled_shells": {"Pb 6s": {"electrons_per_atom": 1.9, "centre_eV": -4.05, "lower_mark_eV": -6.8, "upper_mark_eV": -0.4}, "Pb 6p": {"electrons_per_atom": 0.6, "centre_eV": -2.92, "lower_mark_eV": -5.5, "upper_mark_eV": -0.6}, "Ru 4d": {"electrons_per_atom": 5.2, "centre_eV": -4.32, "lower_mark_eV": -6.4, "upper_mark_eV": -0.2}, "F 2p": {"electrons_per_atom": 5.5, "centre_eV": -3.0, "lower_mark_eV": -5.6, "upper_mark_eV": -1.2}}, "shares_within_0.3_eV_of_the_valence_band_top_percent": {"F 2p": 55, "Ru 4d": 37, "Pb 6s": 6, "Pb 6p": 1, "the rest": 2}, "shares_within_0.3_eV_of_the_conduction_band_bottom_percent": {"Ru 4d": 66, "F 2p": 31, "Pb 6p": 1, "the rest": 2}, "shares_of_the_highest_filled_state_percent": {"F 2p": 55, "Ru 4d": 27, "Pb 6s": 15, "Pb 6p": 1, "the rest": 2}, "shares_of_the_lowest_empty_state_percent": {"Ru 4d": 67, "F 2p": 29, "Pb 6p": 2, "the rest": 2}}, "structure": {"cell": {"a": 4.646, "b": 7.303, "c": 7.463, "alpha": 106.45, "beta": 102.13, "gamma": 90.54}, "sites": [["Pb", "2i", 0.1702, 0.3517, 0.2925], ["Ru", "2i", 0.3509, 0.1848, 0.7831], ["F", "2i", 0.0519, 0.0573, 0.842], ["F", "2i", 0.1128, 0.1848, 0.5464], ["F", "2i", 0.2107, 0.4186, 0.8998], ["F", "2i", 0.2815, 0.5661, 0.5922], ["F", "2i", 0.3474, 0.685, 0.2735], ["F", "2i", 0.4153, 0.803, 0.9774], ["F", "2i", 0.484, 0.9501, 0.6707]], "relaxed_in": "r²SCAN+rVV10", "starting_structure": "a guess, made by putting other elements into another crystal's structure, and relaxing or resizing it with learned potentials"}, "ground_state": {"method": "r²SCAN+rVV10", "program": "our DFT code", "energy_above_hull_meV_per_atom": 0, "magnetic_order": "antiferromagnetic"}, "run_times": {"this_property": ["Our DFT code, r²SCAN+rVV10 single point with density of states (36 atoms, 48 k-points, 384-point k-mesh for the density of states, spin-polarised): 6.0 min on 16 vCPUs (Intel Xeon)."]}}